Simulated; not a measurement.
{"series": "Pairs of C on a site of Si with a defect between the sites in silicon, at the charge -1", "what_changes": "the partner", "about": "These values are gathered from the members' own records, and the series may have further members that aren't given here. A pair of members is compared in the methods that have both. The methods disagree on it if two put it in opposite orders, each by more than any stated margin, and it's otherwise too close to tell if one is within that margin. Signs are counted likewise. A percentage is null where the mean size is within the margin. Agreement between methods doesn't show that they're right.", "quantities": [{"quantity": "the relaxation volume with the Fermi level tied to the valence band's edge, in Å³", "methods_and_checks": ["Plane-wave PAW DFT, from supercells' stresses, with each method on its own lattice. Against measurements, and as a share of their mean size, HSE06 missed the volumes of 12 dopants in Si, Ge, GaAs and diamond by 20% on average, the pressure shifts of 16 levels in Si, Ge, GaAs and InP by 19%, and the traceless dipoles of 6 defects in Si and diamond by 26%, with every clear sign right. Most of those levels' shifts are largely the band's own. No other host was checked, and so no oxide or nitride."], "members": [{"member": "an interstitial C", "HSE06": -8.9, "DD-r²SCAN": -8.8, "r²SCAN": -9.1}, {"member": "an interstitial F", "HSE06": -18.5, "DD-r²SCAN": -17.9, "r²SCAN": -17.8}, {"member": "an interstitial H", "HSE06": -12.1, "DD-r²SCAN": -12.2, "r²SCAN": -12.5}, {"member": "an interstitial N", "HSE06": -15.5, "DD-r²SCAN": -14.8, "r²SCAN": -14.9}], "agreement": {"margin": 0.7, "all methods": {"on_each_member's_sign": {"agree": 4, "disagree": 0}, "on_each_pair's_order": {"agree": 6, "disagree": 0}}, "DD-r²SCAN against HSE06": {"on_each_member's_sign": {"agree": 4, "disagree": 0}, "on_each_pair's_order": {"agree": 6, "disagree": 0}, "mean_difference": 0.325, "mean_absolute_difference_as_percent_of_the_mean_size": 2.7, "mean_absolute_difference_in_changes_between_members_as_percent_of_their_mean_size": 9.0}, "r²SCAN against HSE06": {"on_each_member's_sign": {"agree": 4, "disagree": 0}, "on_each_pair's_order": {"agree": 6, "disagree": 0}, "mean_difference": 0.175, "mean_absolute_difference_as_percent_of_the_mean_size": 3.5, "mean_absolute_difference_in_changes_between_members_as_percent_of_their_mean_size": 12.7}}}]}